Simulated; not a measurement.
{"series": "Adsorption of TiCl4 on bixbyite Y₂O₃(111)", "what_changes": "how the surface is ended", "about": "These values are gathered from the members' own records, and the series may have further members that aren't given here. A pair of members is compared in the methods that have both. The methods disagree on it if two put it in opposite orders, each by more than any stated margin, and it's otherwise too close to tell if one is within that margin. Signs are counted likewise. A percentage is null where the mean size is within the margin. Agreement between methods doesn't show that they're right.", "quantities": [{"quantity": "adsorption energy, in eV", "methods_and_checks": ["Plane-wave PAW DFT, with one adsorbate in a periodic slab's cell. A learned potential proposed the poses, r²SCAN+rVV10 relaxed the best, and the other functionals took its lowest structure, which they relaxed again on metals and left as it was elsewhere, so another form may be lower in them. Each value is for the lowest structure found in which the adsorbate stays whole, counted from the clean slab and the free adsorbate, and is negative for binding. A member that reacted in every start, or in effect in its lowest structure, is missing. Reactions weren't searched for and no barrier was calculated, so a member with no remark on a lower product may be only metastable too. Members can also differ in their cell, as each one's coverage shows, and unlike surfaces in their slab's thickness and in how fully they're ended."], "members": [{"member": "bare bixbyite Y₂O₃(111)", "note": "0.5 per nm²; Ti bonded to the surface's O at 1.73 Å; the search also met a lower product of a reaction, at -3.84 eV in r²SCAN+rVV10; its class is unchecked against measurements", "r²SCAN+rVV10": -3.7, "rev-vdW-DF2": -3.26, "RPBE-D3": -3.16, "HSE06-D3": -4.02, "ωB97M-V": -3.87}, {"member": "fluorinated bixbyite Y₂O₃(111), with 3.1 bridging F per nm²", "note": "0.5 per nm²; Ti bonded to the surface's O at 1.78 Å, with 2 Ti–Cl bonds much stretched, with 2 Y–O bonds of the slab opened; its class is unchecked against measurements; its own record has a doubt", "r²SCAN+rVV10": -2.84, "rev-vdW-DF2": -2.26, "RPBE-D3": -1.9, "HSE06-D3": -3.08, "ωB97M-V": -2.96}, {"member": "fluorinated bixbyite Y₂O₃(111), with 9.3 F per nm²", "note": "0.5 per nm²; Ti bonded to the surface's O at 1.75 Å; its class is unchecked against measurements", "r²SCAN+rVV10": -2.49, "rev-vdW-DF2": -1.96, "RPBE-D3": -1.63, "HSE06-D3": -2.72, "ωB97M-V": -2.63}, {"member": "hydroxylated bixbyite Y₂O₃(111), with 3.1 bridging OH per nm²", "note": "0.5 per nm²; Ti bonded to the surface's O at 1.74 Å, hydrogen-bonded; the search also met a lower product of a reaction, at -5.02 eV in r²SCAN+rVV10; its class is unchecked against measurements", "r²SCAN+rVV10": -3.33, "rev-vdW-DF2": -2.87, "RPBE-D3": -2.83, "HSE06-D3": -3.69, "ωB97M-V": -3.45}], "agreement": {"margin": 0.05, "all methods": {"on_each_member's_sign": {"agree": 4, "disagree": 0}, "on_each_pair's_order": {"agree": 6, "disagree": 0}}, "rev-vdW-DF2 against r²SCAN+rVV10": {"on_each_member's_sign": {"agree": 4, "disagree": 0}, "on_each_pair's_order": {"agree": 6, "disagree": 0}, "mean_difference": 0.503, "mean_absolute_difference_as_percent_of_the_mean_size": 16.3, "mean_absolute_difference_in_changes_between_members_as_percent_of_their_mean_size": 11.9}, "RPBE-D3 against r²SCAN+rVV10": {"on_each_member's_sign": {"agree": 4, "disagree": 0}, "on_each_pair's_order": {"agree": 6, "disagree": 0}, "mean_difference": 0.71, "mean_absolute_difference_as_percent_of_the_mean_size": 23.0, "mean_absolute_difference_in_changes_between_members_as_percent_of_their_mean_size": 39.8}, "HSE06-D3 against r²SCAN+rVV10": {"on_each_member's_sign": {"agree": 4, "disagree": 0}, "on_each_pair's_order": {"agree": 6, "disagree": 0}, "mean_difference": -0.287, "mean_absolute_difference_as_percent_of_the_mean_size": 9.3, "mean_absolute_difference_in_changes_between_members_as_percent_of_their_mean_size": 11.4}, "ωB97M-V against r²SCAN+rVV10": {"on_each_member's_sign": {"agree": 4, "disagree": 0}, "on_each_pair's_order": {"agree": 6, "disagree": 0}, "mean_difference": -0.137, "mean_absolute_difference_as_percent_of_the_mean_size": 4.4, "mean_absolute_difference_in_changes_between_members_as_percent_of_their_mean_size": 4.1}}}]}